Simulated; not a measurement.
{"formula": "FrBaSbS4", "space_group": "P2_1/m", "property": "phonon spectrum", "method": {"name": "harmonic phonons by finite displacements in r²SCAN+rVV10", "program": "The DFT code for the forces and phonopy 4.13 for the interpolation, with our own scripts for the force constants and sums", "known_error": "In our tests of r²SCAN on insulators without moments, the highest optical frequency at Γ, without any longitudinal shift, was typically 1.3% from the measured one (91 crystals) and the entropy at 298 K 1.2% (62), with nine in ten within about 6 and 4%, but one soft polar mode was 30% too low."}, "notes": ["The force constants are from frozen waves at 8 distinct wavevectors, on a superlattice that is at least 14 Å across.", "The LO–TO splitting is from Born charges and ε∞ found by perturbation theory with r²SCAN.", "The optical frequencies at Γ are without the shift of the longitudinal modes.", "The sums over the modes are given whether or not the crystal survives to each temperature, and leave out anharmonicity and thermal expansion.", "An instability between the calculated wavevectors could be missed, as could a weak one to a uniform strain.", "The Debye temperature is that of a Debye spectrum with the same mean frequency, and can lie far from the usual one, which rests on the sound waves.", "The dispersion's lines are in the reciprocal axes of the conventional cell, and run from Γ up to the wave that doubles the primitive cell. A point with * is interpolated, which is least sure for the lowest branches, and can make a real mode imaginary. At ζ = 0 the longitudinal modes have their shift for that direction.", "Wavevectors q are in the reciprocal axes of the conventional cell.", "The vibrations are calculated without spin–orbit coupling, which can shift them with such heavy atoms.", "The remaining notes are on the crystal's structure and ground state.", "Nearly all the compounds of Fr from which the hull is built are copies of like elements' compounds, so a missing competing phase is likelier than usual.", "The gap in r²SCAN+rVV10 is typically 20 to 30% too narrow, by our tests."], "caution": "Some of these results are doubtful; see the notes after them.", "structure": {"cell": {"a": 7.105, "b": 7.119, "c": 9.741, "beta": 108.53}, "sites": [["Fr", "2e", 0.2066, 0.25, 0.4274], ["Ba", "2e", 0.2685, 0.25, 0.9544], ["Sb", "2e", 0.6961, 0.25, 0.8077], ["S", "2e", 0.879, 0.25, 0.0554], ["S", "2e", 0.9012, 0.25, 0.6634], ["S", "4f", 0.5152, 0.0097, 0.2333]], "relaxed_in": "r²SCAN+rVV10", "starting_structure": "a guess, made by putting other elements into another crystal's structure, with its cell estimated from like compounds, by learned potentials and a fit to DFT's volumes"}, "values": {"has_imaginary_modes": null, "highest_frequency_cm-1": 413, "optical_frequencies_at_gamma_cm-1": [20, 29, 36, 38, 44, 45, 49, 54, 62, 65, 65, 80, 97, 99, 107, 110, 111, 112, 115, 126, 133, 155, 162, 164, 171, 177, 178, 186, 189, 209, 212, 368, 372, 381, 382, 382, 385, 394, 397], "highest_longitudinal_frequency_at_gamma_cm-1": 413, "frequencies_at_zone_boundary_cm-1": {"q = (1/2, 0, 1/2)": [10, 14, 22, 23, 28, 31, 38, 45, 55, 55, 59, 61, 65, 68, 86, 86, 99, 101, 102, 106, 108, 123, 132, 142, 157, 160, 166, 167, 178, 178, 192, 203, 206, 216, 370, 371, 378, 382, 382, 384, 399, 412], "q = (0, 0, 1/2)": [15, 22, 23, 27, 29, 32, 41, 46, 48, 48, 49, 57, 65, 67, 80, 98, 101, 107, 110, 111, 112, 115, 125, 134, 155, 162, 165, 170, 177, 179, 188, 190, 211, 220, 368, 372, 382, 382, 382, 393, 398, 401], "q = (1/2, 0, 0)": [17, 19, 30, 32, 33, 36, 36, 39, 47, 57, 57, 60, 65, 67, 86, 87, 97, 100, 102, 106, 108, 123, 130, 142, 157, 160, 167, 167, 175, 180, 190, 206, 207, 219, 370, 372, 381, 381, 382, 383, 403, 407], "q = (0, 1/2, 0)": [22, 22, 35, 35, 40, 40, 44, 44, 51, 51, 59, 59, 71, 71, 87, 87, 105, 105, 110, 110, 126, 126, 128, 128, 166, 166, 172, 172, 179, 179, 189, 189, 199, 199, 369, 369, 380, 380, 391, 391, 400, 400], "q = (1/2, 1/2, 1/2)": [25, 25, 38, 38, 45, 45, 50, 50, 54, 54, 58, 58, 63, 63, 85, 85, 99, 99, 107, 107, 128, 128, 136, 136, 165, 165, 171, 171, 173, 173, 196, 196, 199, 199, 369, 369, 379, 379, 394, 394, 400, 400], "q = (1/2, 1/2, 0)": [25, 25, 39, 39, 42, 42, 53, 53, 56, 56, 59, 59, 61, 61, 85, 85, 99, 99, 106, 106, 128, 128, 136, 136, 164, 164, 172, 172, 173, 173, 196, 196, 200, 200, 369, 369, 380, 380, 396, 396, 398, 398], "q = (0, 1/2, 1/2)": [29, 29, 34, 34, 39, 39, 43, 43, 54, 54, 59, 59, 69, 69, 87, 87, 105, 105, 109, 109, 126, 126, 128, 128, 166, 166, 172, 172, 179, 179, 186, 186, 201, 201, 369, 369, 380, 380, 391, 391, 401, 401]}, "dispersion_cm-1": {"(ζ, 0, 0)": {"ζ = 0": [0, 0, 0, 20, 29, 36, 40, 44, 45, 49, 54, 63, 65, 65, 80, 97, 100, 107, 111, 112, 115, 121, 126, 133, 155, 162, 164, 171, 177, 184, 189, 195, 209, 223, 368, 373, 381, 382, 382, 386, 394, 410], "ζ = 1/4*": [11, 20, 21, 22, 30, 35, 40, 42, 46, 53, 55, 64, 65, 68, 78, 98, 98, 103, 105, 109, 110, 120, 128, 140, 156, 161, 164, 170, 175, 181, 189, 201, 209, 221, 369, 372, 381, 381, 382, 385, 398, 409], "ζ = 1/2": [17, 19, 30, 32, 33, 36, 36, 39, 47, 57, 57, 60, 65, 67, 86, 87, 97, 100, 102, 106, 108, 123, 130, 142, 157, 160, 167, 167, 175, 180, 190, 206, 207, 219, 370, 372, 381, 381, 382, 383, 403, 407]}, "(0, ζ, 0)": {"ζ = 0": [0, 0, 0, 29, 36, 38, 40, 45, 49, 54, 56, 62, 65, 65, 80, 98, 99, 107, 110, 111, 113, 115, 126, 133, 155, 162, 171, 177, 178, 184, 186, 189, 209, 212, 368, 372, 382, 382, 385, 394, 397, 398], "ζ = 1/4*": [10, 18, 27, 32, 38, 40, 42, 45, 49, 52, 59, 61, 67, 70, 80, 95, 101, 107, 110, 110, 119, 121, 126, 131, 160, 165, 170, 175, 179, 185, 185, 186, 205, 206, 368, 370, 380, 382, 390, 393, 398, 400], "ζ = 1/2": [22, 22, 35, 35, 40, 40, 44, 44, 51, 51, 59, 59, 71, 71, 87, 87, 105, 105, 110, 110, 126, 126, 128, 128, 166, 166, 172, 172, 179, 179, 189, 189, 199, 199, 369, 369, 380, 380, 391, 391, 400, 400]}, "(0, 0, ζ)": {"ζ = 0": [0, 0, 0, 20, 29, 36, 38, 44, 45, 49, 54, 65, 65, 69, 80, 97, 102, 107, 111, 111, 112, 115, 126, 133, 155, 162, 164, 171, 177, 178, 189, 190, 209, 222, 368, 372, 381, 382, 382, 394, 395, 403], "ζ = 1/4*": [12, 13, 19, 23, 31, 34, 34, 44, 47, 50, 53, 62, 65, 67, 80, 97, 102, 107, 110, 111, 112, 115, 126, 133, 155, 162, 164, 171, 177, 178, 188, 190, 210, 221, 368, 372, 381, 382, 382, 393, 397, 402], "ζ = 1/2": [15, 22, 23, 27, 29, 32, 41, 46, 48, 48, 49, 57, 65, 67, 80, 98, 101, 107, 110, 111, 112, 115, 125, 134, 155, 162, 165, 170, 177, 179, 188, 190, 211, 220, 368, 372, 382, 382, 382, 393, 398, 401]}}, "density_of_states": {"bin_width_cm-1": 25, "percent_of_modes": [4, 16, 13, 6, 11, 6, 11, 8, 5, 0, 0, 0, 0, 0, 5, 12, 2]}, "mean_frequency_cm-1": 158, "mean_frequency_by_element_cm-1": {"Fr": 41, "Ba": 79, "Sb": 164, "S": 205}, "debye_temperature_of_the_mean_frequency_K": 302, "widest_gap_cm-1": 142, "branch_groups": [{"branches": 24, "range_cm-1": [0, 142], "kinetic_energy_percent": {"S": 36, "Fr": 25, "Ba": 24, "Sb": 16}}, {"branches": 10, "range_cm-1": [155, 226], "kinetic_energy_percent": {"S": 89}}, {"branches": 8, "range_cm-1": [368, 413], "kinetic_energy_percent": {"S": 82, "Sb": 18}}], "zero_point_energy_meV_per_atom": 29.3, "vibrational_free_energy_meV_per_atom": {"50 K": 27, "100 K": 20, "200 K": -6, "298 K": -44, "600 K": -201, "1000 K": -469}, "vibrational_entropy_J_per_K_mol_atoms": {"50 K": 8.9, "100 K": 18.5, "200 K": 32.0, "298 K": 41.0, "600 K": 57.8, "1000 K": 70.4}, "isochoric_heat_capacity_J_per_K_mol_atoms": {"50 K": 10.9, "100 K": 16.9, "200 K": 21.6, "298 K": 23.2, "600 K": 24.5, "1000 K": 24.8}, "isochoric_specific_heat_at_298_K_J_per_g_K": 0.267, "mean_on_site_force_constant_N_per_m": {"Fr": 26, "Ba": 65, "Sb": 325, "S": 106}, "rms_displacement_along_one_axis_at_298_K_Å": null, "rms_displacement_along_one_axis_at_0_K_Å": null, "rms_displacement_by_axis_at_298_K_Å": null}, "ground_state": {"method": "r²SCAN+rVV10", "program": "dft", "energy_above_hull_meV_per_atom": 0, "magnetic_order": "none"}, "notes_on_the_results": {"notes": ["The zone's boundary is listed only where a wave doubles the cell. The softest mode there has 50% of its kinetic energy on Fr, 19% on Sb, 17% on S and 14% on Ba. Fr moves furthest.", "A mode at Γ or on the zone's boundary is too soft, beside the calculation's noise, to be sure of its frequency or that it's real, so the displacements are unsettled and may be far off, and the sums at 50 to 200 K are less sure than the rest."]}, "run_times": {"this_property": ["r²SCAN+rVV10 single point, 110 runs: from 48 s (14 atoms, 96 k-points) to 11 min (28 atoms, 48 k-points) on 16 vCPUs, summing to 8.4 h.", "r²SCAN DFPT permittivity and Born charges with their ground state (14 atoms, 36 k-points, 432-point k-mesh for the field's response in a reduced basis): 12 min on 16 vCPUs (Intel Xeon).", "phonopy, phonon spectrum and thermal properties from given force constants (14 atoms): 3 s on 4 vCPUs (AMD EPYC).", "phonopy, phonon density of states from given force constants (14 atoms): 2 s on 4 vCPUs (AMD EPYC).", "phonopy, phonon dispersion from given force constants (14 atoms): 2 s on 4 vCPUs (AMD EPYC).", "Together these used 138 vCPU-hours."]}}